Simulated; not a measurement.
{"series": "Slip in β-phase Ga2O3", "what_changes": "the fault or slip", "about": "These values are gathered from the members' own records, and the series may have further members that aren't given here. A pair of members is compared in the methods that have both. The methods disagree on it if two put it in opposite orders, each by more than any stated margin, and it's otherwise too close to tell if one is within that margin. Signs are counted likewise. A percentage is null where the mean size is within the margin. Agreement between methods doesn't show that they're right.", "quantities": [{"quantity": "the highest energy on the straight path, in mJ/m²", "methods_and_checks": ["r²SCAN relaxed a member in the DFT code, with plane waves and PAW, and any other functional is a single point on that structure, scaled to its own volume but for HSE06 and TASK. The energy of slip hasn't been checked against measurements."], "members": [{"member": "slip by [0 0 1] on (1 0 0)", "r2SCAN": 1535.0, "HSE06": 1401.0, "PBEsol": 1433.0, "LDA": 1639.0}, {"member": "slip by [0 1 0] on (-2 0 1)", "r2SCAN": 1365.0, "HSE06": 1427.0, "PBEsol": 1230.0, "LDA": 1268.0}, {"member": "slip by [0 1 0] on (0 0 1)", "r2SCAN": 606.0, "HSE06": 521.0, "PBEsol": 592.0, "LDA": 683.0}, {"member": "slip by [0 1 0] on (1 0 0)", "r2SCAN": 1451.0, "HSE06": 1331.0, "PBEsol": 1362.0, "LDA": 1545.0}], "agreement": {"margin": 5.0, "all methods": {"on_each_member's_sign": {"agree": 4, "disagree": 0}, "on_each_pair's_order": {"agree": 4, "disagree": 2}}, "HSE06 against r2SCAN": {"on_each_member's_sign": {"agree": 4, "disagree": 0}, "on_each_pair's_order": {"agree": 4, "disagree": 2}, "mean_difference": -69.2, "mean_absolute_difference_as_percent_of_the_mean_size": 8.1, "mean_absolute_difference_in_changes_between_members_as_percent_of_their_mean_size": 21.7}, "PBEsol against r2SCAN": {"on_each_member's_sign": {"agree": 4, "disagree": 0}, "on_each_pair's_order": {"agree": 6, "disagree": 0}, "mean_difference": -85.0, "mean_absolute_difference_as_percent_of_the_mean_size": 6.9, "mean_absolute_difference_in_changes_between_members_as_percent_of_their_mean_size": 13.1}, "LDA against r2SCAN": {"on_each_member's_sign": {"agree": 4, "disagree": 0}, "on_each_pair's_order": {"agree": 6, "disagree": 0}, "mean_difference": 44.5, "mean_absolute_difference_as_percent_of_the_mean_size": 7.5, "mean_absolute_difference_in_changes_between_members_as_percent_of_their_mean_size": 21.6}}}, {"quantity": "the highest energy on the path that relaxes sideways, in mJ/m²", "methods_and_checks": ["r²SCAN relaxed a member in the DFT code, with plane waves and PAW, and any other functional is a single point on that structure, scaled to its own volume but for HSE06 and TASK. The energy of slip hasn't been checked against measurements."], "members": [{"member": "slip by [0 1 0] on (-2 0 1)", "r2SCAN": 761.0, "HSE06": 811.0, "PBEsol": 669.0, "LDA": 678.0}, {"member": "slip by [0 1 0] on (0 0 1)", "r2SCAN": 520.0, "HSE06": 427.0, "PBEsol": 517.0, "LDA": 605.0}, {"member": "slip by [0 1 0] on (1 0 0)", "r2SCAN": 1249.0, "HSE06": 1098.0, "PBEsol": 1166.0, "LDA": 1352.0}], "agreement": {"margin": 5.0, "all methods": {"on_each_member's_sign": {"agree": 3, "disagree": 0}, "on_each_pair's_order": {"agree": 3, "disagree": 0}}, "HSE06 against r2SCAN": {"on_each_member's_sign": {"agree": 3, "disagree": 0}, "on_each_pair's_order": {"agree": 3, "disagree": 0}, "mean_difference": -64.7, "mean_absolute_difference_as_percent_of_the_mean_size": 11.6, "mean_absolute_difference_in_changes_between_members_as_percent_of_their_mean_size": 27.6}, "PBEsol against r2SCAN": {"on_each_member's_sign": {"agree": 3, "disagree": 0}, "on_each_pair's_order": {"agree": 3, "disagree": 0}, "mean_difference": -59.3, "mean_absolute_difference_as_percent_of_the_mean_size": 7.0, "mean_absolute_difference_in_changes_between_members_as_percent_of_their_mean_size": 12.2}, "LDA against r2SCAN": {"on_each_member's_sign": {"agree": 3, "disagree": 0}, "on_each_pair's_order": {"agree": 3, "disagree": 0}, "mean_difference": 35.0, "mean_absolute_difference_as_percent_of_the_mean_size": 10.7, "mean_absolute_difference_in_changes_between_members_as_percent_of_their_mean_size": 25.5}}}]}